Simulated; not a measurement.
{"material": "Ia-3 In₂O₃(110) on P2/c MgWO₄(110)", "family": "junctions of semiconductors and insulators", "design": {"substrate": "MgWO4", "film": "In2O3", "fit": 1}, "method": "One abrupt interface between two stoichiometric slabs in vacuum, at 0 K, with the film strained to the substrate. Indices are on the axes of each space group's standard setting. Each crystal was relaxed beforehand in r²SCAN+rVV10 in VASP. The learned potential PET-MAD ranked its faces and endings, and with D3 chose the arrangement, and but for magnetic metals and some other magnets set the film's thinning and inner displacements and each slab's far face, which DFT holds as they are. r²SCAN+rVV10 in our DFT code (PAW, 480 eV, dipole correction) relaxed up to 6 Å on each side of the interface, and the same atoms of each slab alone, for up to three pairs of endings. The values are those of the pair with the highest work of separation less the cost of its two cuts, which is the potential's less what the bare slabs gain in DFT. Band edges are those of the unstrained bulk crystals in HSE06, plus any spin–orbit shift from r²SCAN in VASP, lined up by the atoms' potentials in each slab's middle, and followed to the interface along any field there.", "check_against_measurements": {"summary": "The valence offsets were compared with published measurements on 103 pairs, whatever face was measured, and the conduction offsets on 40, many of them derived from measured gaps. They were 0.91 and 0.93 eV off (root mean square). Half of the valence offsets were within 0.38 eV, but 19 missed by over 1 eV, and the worst by 3.9 eV. Sorted afterwards, those with a face that is said to be made neutral by a partly filled plane, or with a warning of a field, did no better than predicting no change, and those with a gap of over 6 eV were about 1.2 eV off. The work and the dipole are unchecked. About a fifth of the library was added after this comparison: most of its magnets, ordered alloys and semimetals, every crystal of over 24 atoms, and those with Pr, Nd or a noble gas.", "properties": {"valence offset": {"bar": "missed, with a mean error in a change of 0.92 eV, against a bar of 0.35 and 1.76 for predicting no change", "least_change_taken_as_resolved": "0.95 eV"}, "conduction offset": {"bar": "missed, with a mean error in a change of 0.70 eV, against a bar of 0.35 and 1.42 for predicting no change", "least_change_taken_as_resolved": "0.95 eV"}}}, "warnings": ["Only those faces of In₂O₃ that have small cells were tried, so it may have one of lower energy.", "Nothing tests how far the two crystals would react in time, or whether this interface could be grown. Other faces, endings or oxygen contents can give very different values."], "substrate": {"formula": "MgWO4", "space_group": "P2/c", "lattice_lengths_A": [4.658, 5.651, 4.908], "face": "(110)", "cells_in_the_ending": 1, "outer_planes_before_relaxing": "MgWO₂, O₂ at 0.8 Å, O₂ at 2.0 Å, MgWO₂ at 2.7 Å", "on_the_relaxed_bare_face": "each element's outermost atom lies at a depth of 0.0 Å for O, 0.7 Å for Mg and 0.8 Å for W", "hse06_gap_eV": 4.81, "r2scan_rvv10_gap_without_spin_orbit_coupling_eV": 3.78, "spin_orbit_coupling_included": true, "bare_ionisation_energy_eV": 8.39, "bare_electron_affinity_eV": 3.58}, "film": {"formula": "In2O3", "space_group": "Ia-3", "lattice_lengths_A": [10.15, 10.15, 10.15], "face": "(110)", "cells_in_the_ending": 1, "outer_planes_before_relaxing": "In₃O₃, InO₃ at 0.4 Å, InO₃ at 1.8 Å, In₃O₂ at 2.1 Å", "on_the_relaxed_bare_face": "each element's outermost atom lies at a depth of 0.0 Å for O and 0.2 Å for In", "note": "The lattice lengths are the unstrained crystal's, and the bare levels the strained film's.", "hse06_gap_eV": 2.6, "r2scan_rvv10_gap_without_spin_orbit_coupling_eV": 1.61, "spin_orbit_coupling_included": true, "bare_ionisation_energy_eV": 7.02, "bare_electron_affinity_eV": 4.42}, "fit": "1 cell of In₂O₃(110) on 2 of MgWO₄(110), with [1-11] along [1-11], in 71.9 Å² and 264 atoms; the film is strained by +2.1% and −3.3% in the plane and +0.8% along its normal", "values": {"valence_offset_eV": 0.48, "conduction_offset_eV": -1.73, "work_of_separation_J_per_m2": 2.1, "shortest_distance_across_A": 1.96, "interface_dipole_eV": -0.88, "alignment": "straddling (type I), with the lower conduction edge in In₂O₃ and the higher valence edge in In₂O₃"}, "standard_errors": {"valence_offset_eV": 0.04, "conduction_offset_eV": 0.04, "interface_dipole_eV": 0.02, "shortest_distance_across_A": 0.01}, "definitions": {"valence_offset_eV": "The film's valence edge less the substrate's.", "conduction_offset_eV": "The film's conduction edge less the substrate's.", "work_of_separation_J_per_m2": "The energy to part the interface into two relaxed slabs, with the film still strained.", "shortest_distance_across_A": "The shortest distance between an atom of the substrate and one of the film.", "interface_dipole_eV": "How far joining raises the film's levels against the substrate's, from where a common vacuum level puts them.", "standard_errors": "Rough allowances for tied endings, a field in a slab, charge in r²SCAN's bands or a semimetal's gap on the k-mesh. They aren't statistical, and leave out the method's own error."}, "search": ["the learned potential PET-MAD, with D3's dispersion, relaxed 64 placings of 4 pairs of endings, and has a work of separation of 2.04 J/m² for this one", "MgWO₄ ends, before relaxing and in one cell of its face, in MgWO₂, O₂ at 0.8 Å, O₂ at 2.0 Å, MgWO₂ at 2.7 Å", "In₂O₃ ends, before relaxing and in one cell of its face, in In₃O₃, InO₃ at 0.4 Å, InO₃ at 1.8 Å, In₃O₂ at 2.1 Å"], "other_endings": ["in the same DFT with In₂O₃ ending in InO₃, In₃O₂ at 0.4 Å, O at 0.6 Å, In₃O₃ at 2.0 Å, which ranks 0.01 J/m² behind: valence offset +0.41 eV, conduction offset −1.80 eV, dipole −0.92 eV and work of separation 2.09 J/m², with a bare ionisation energy of 7.06 eV for In₂O₃ and O–Mg nearest across (its joined cell's furthest atom, of O, moved 0.43 Å)", "in the same DFT with MgWO₄ ending in O, O at 1.1 Å, MgWO₂ at 1.8 Å, MgWO₂ at 2.8 Å (the cut goes through a plane of O₂, and leaves it partly filled, with O), which ranks 1.10 J/m² behind: valence offset +1.01 eV, conduction offset −1.20 eV, dipole −1.50 eV and work of separation 1.10 J/m², with a bare ionisation energy of 9.53 eV for MgWO₄ and O–Mg nearest across (its joined cell's furthest atom, of O, moved 1.60 Å; less sure, for a rearranged joined cell)", "another pair of endings ties with the first, in this ranking or in the potential's alone, so its values could have come first"], "bonding": "shortest distance across 1.96 Å (O–Mg, the film's atom first); contacts within 1.17 times their covalent radii and 0.7 Å of both atoms' shortest: O–Mg 4.2 per nm² at 1.96–2.12 Å, In–O 7.0 per nm² at 2.11–2.42 Å, O–W 4.2 per nm² at 2.16–2.27 Å", "structure": {"cell_A": [[4.872, 7.323, 0.0], [-4.943, 7.323, 0.0], [0.0, 0.0, 56.0]], "symbols": "O O Mg W O O O O W Mg O O O O Mg W O O O O W Mg O O O O Mg W O O O O W Mg O O O O Mg W O O O O W Mg O O O O Mg W O O O O W Mg O O O O Mg W O O O O W Mg O O O O Mg W O O O O W Mg O O O O Mg W O O O O W Mg O O O O Mg W O O O O W Mg O O O O Mg W O O O O W Mg O O O O Mg W O O O O W Mg O O O O Mg W O O O O W Mg O O O O In O In In O In O O In O O O In In O O O In O O In O In In O In O O In O O O In In O O O In O O In O In In O In O O In O O O In In O O O In O O In O In In O In O O In O O O In In O O O In O O In O In In O In O O In O O O In In O O O In O O In O In In O In O O In O O O In In O O O In", "substrate_atoms": 144, "positions_from_the_learned_potential_A": [[-0.8, 8.95, 6.66], [3.62, 5.77, 6.57], [-1.05, 10.96, 7.23], [3.59, 7.37, 7.38], [-2.99, 7.72, 7.77], [0.7, 4.31, 7.87], [4.42, 7.08, 8.94], [-2.03, 10.66, 8.98], [1.34, 4.27, 9.52], [-3.66, 7.86, 9.64], [2.04, 5.9, 9.78], [0.42, 2.38, 9.81], [-0.27, 11.93, 10.56], [-1.93, 8.43, 10.64], [3.74, 6.41, 10.81], [-1.16, 10.03, 10.86], [2.24, 3.67, 11.36], [-4.38, 7.34, 11.53], [-0.44, 9.93, 12.5], [2.83, 6.28, 12.64], [1.28, 7.26, 13.15], [1.3, 3.54, 13.19], [-2.89, 8.88, 13.37], [0.38, 5.35, 13.41], [-0.27, 7.57, 14.2], [-1.95, 11.36, 14.24], [-1.19, 9.38, 14.42], [3.73, 5.66, 14.46], [2.18, 6.64, 14.97], [0.54, 2.99, 15.11], [-0.47, 12.89, 16.09], [-2.11, 9.24, 16.23], [1.28, 2.89, 16.74], [1.26, 6.5, 16.79], [2.02, 4.51, 16.96], [0.38, 0.99, 17.0], [-0.31, 10.53, 17.8], [2.96, 7.0, 17.83], [-1.23, 12.34, 18.01], [-1.21, 8.62, 18.06], [-2.76, 9.6, 18.57], [0.51, 5.95, 18.7], [-0.47, 8.53, 19.69], [2.8, 4.88, 19.83], [1.24, 5.86, 20.34], [1.26, 2.14, 20.38], [-2.93, 7.48, 20.56], [0.34, 3.95, 20.6], [-0.34, 13.5, 21.39], [-1.98, 9.97, 21.43], [-1.23, 7.98, 21.6], [-1.24, 11.59, 21.65], [2.15, 5.24, 22.16], [0.51, 1.59, 22.3], [-0.49, 11.51, 23.27], [-2.15, 7.85, 23.45], [-3.69, 8.81, 23.92], [1.23, 5.13, 24.0], [1.99, 3.11, 24.14], [0.3, 6.93, 24.28], [-0.34, 9.13, 25.02], [2.93, 5.61, 25.03], [-1.19, 10.96, 25.12], [3.68, 7.22, 25.28], [-2.82, 8.22, 25.83], [0.51, 4.46, 25.88], [4.31, 7.15, 26.92], [-2.03, 10.76, 26.94], [1.4, 4.21, 27.42], [-3.79, 7.97, 27.79], [1.66, 5.99, 27.76], [0.39, 2.84, 28.07], [-0.77, 1.62, 6.66], [-1.29, 5.77, 6.57], [-1.01, 3.64, 7.23], [-1.32, 7.37, 7.38], [1.91, 7.72, 7.77], [0.67, 11.64, 7.87], [-0.49, 7.08, 8.94], [-1.99, 3.34, 8.98], [1.3, 11.6, 9.52], [1.25, 7.86, 9.64], [-2.86, 5.9, 9.78], [0.39, 9.7, 9.81], [-0.23, 4.61, 10.56], [2.97, 8.43, 10.64], [-1.17, 6.41, 10.81], [-1.12, 2.71, 10.86], [2.2, 10.99, 11.36], [0.53, 7.34, 11.53], [-0.4, 2.61, 12.5], [-2.08, 6.28, 12.64], [-3.63, 7.26, 13.15], [1.26, 10.86, 13.19], [2.02, 8.88, 13.37], [0.34, 12.67, 13.41], [4.64, 7.57, 14.2], [-1.91, 4.04, 14.24], [-1.16, 2.05, 14.42], [-1.17, 5.66, 14.46], [-2.73, 6.64, 14.97], [0.51, 10.31, 15.11], [-0.44, 5.57, 16.09], [2.8, 9.24, 16.23], [1.24, 10.22, 16.74], [-3.65, 6.5, 16.79], [-2.89, 4.51, 16.96], [0.34, 8.31, 17.0], [-0.27, 3.21, 17.8], [-1.95, 7.0, 17.83], [-1.19, 5.02, 18.01], [3.7, 8.62, 18.06], [2.15, 9.6, 18.57], [0.47, 13.27, 18.7], [-0.44, 1.21, 19.69], [-2.11, 4.88, 19.83], [-3.66, 5.86, 20.34], [1.23, 9.46, 20.38], [1.98, 7.48, 20.56], [0.31, 11.27, 20.6], [-0.31, 6.17, 21.39], [2.93, 9.97, 21.43], [3.68, 7.98, 21.6], [-1.21, 4.26, 21.65], [-2.76, 5.24, 22.16], [0.47, 8.91, 22.3], [-0.46, 4.19, 23.27], [2.74, 7.84, 23.41], [1.21, 8.8, 23.93], [1.22, 12.44, 24.02], [1.92, 10.43, 24.13], [-4.59, 6.91, 24.22], [-0.3, 1.8, 24.98], [-1.96, 5.64, 25.04], [-1.19, 3.62, 25.11], [-1.27, 7.26, 25.37], [2.13, 8.21, 25.75], [0.42, 11.89, 25.95], [-0.59, 7.17, 27.03], [-2.1, 3.5, 26.82], [1.33, 11.57, 27.48], [1.21, 8.02, 27.5], [-3.06, 6.05, 27.75], [0.52, 9.89, 27.87], [-0.01, 13.42, 49.43], [-0.04, 9.99, 49.37], [1.34, 8.41, 49.14], [0.72, 2.46, 49.17], [1.25, 4.44, 49.01], [1.3, 11.76, 49.03], [1.97, 6.39, 49.17], [-3.64, 7.76, 48.86], [-2.22, 6.15, 48.92], [2.64, 10.04, 48.94], [3.73, 6.01, 47.66], [-0.18, 4.65, 47.45], [0.34, 8.0, 47.39], [2.6, 4.15, 47.43], [-0.86, 9.92, 47.34], [-0.8, 2.57, 47.4], [-2.34, 8.4, 47.19], [0.32, 11.79, 47.13], [-0.15, 0.53, 47.21], [-1.21, 6.49, 47.09], [2.56, 9.8, 45.87], [2.69, 6.4, 45.8], [1.28, 4.67, 45.74], [-2.75, 6.11, 45.57], [1.27, 8.08, 45.49], [-3.64, 8.09, 45.52], [0.4, 2.74, 45.49], [1.27, 11.49, 45.27], [-0.14, 9.76, 45.27], [-0.02, 6.33, 45.21], [-1.16, 2.34, 43.96], [-2.22, 8.33, 43.86], [2.2, 4.36, 43.87], [0.02, 0.44, 43.82], [3.41, 6.25, 43.72], [-1.51, 6.26, 43.72], [-0.04, 12.06, 43.62], [2.18, 8.13, 43.57], [-2.2, 4.17, 43.58], [-1.19, 10.16, 43.48], [-0.0, 6.14, 42.23], [-0.1, 2.73, 42.16], [-3.63, 8.32, 42.15], [0.37, 9.76, 41.97], [1.26, 11.74, 41.91], [1.29, 4.42, 41.91], [-2.73, 6.4, 41.85], [1.27, 7.84, 41.68], [2.69, 6.11, 41.67], [-2.35, 10.02, 41.6], [-1.17, 6.0, 40.34], [-0.16, 11.99, 40.25], [0.4, 0.7, 40.25], [-2.32, 4.1, 40.2], [-0.82, 2.59, 40.1], [-0.84, 9.91, 40.1], [2.56, 8.4, 40.0], [0.38, 4.48, 39.96], [-0.14, 7.83, 39.97], [3.74, 6.5, 39.86], [-2.35, 9.8, 38.61], [-2.22, 6.4, 38.54], [1.25, 11.98, 38.53], [2.18, 6.11, 38.35], [-3.63, 8.08, 38.3], [1.27, 8.08, 38.3], [0.36, 10.06, 38.24], [1.3, 4.18, 38.06], [-0.1, 2.44, 38.05], [-0.04, 13.68, 37.98], [-1.19, 9.67, 36.73], [2.69, 8.33, 36.63], [-2.71, 4.36, 36.64], [-0.01, 7.76, 36.59], [-1.5, 6.25, 36.49], [3.39, 6.26, 36.49], [-0.0, 4.74, 36.39], [-2.73, 8.13, 36.34], [2.71, 4.17, 36.35], [-1.16, 2.84, 36.25], [-0.04, 13.46, 35.0], [-0.14, 10.05, 34.93], [1.28, 8.32, 34.91], [0.4, 2.44, 34.74], [1.29, 4.42, 34.68], [1.26, 11.74, 34.68], [2.18, 6.4, 34.62], [-3.64, 7.84, 34.44], [-2.22, 6.11, 34.43], [2.55, 10.02, 34.36], [3.73, 6.0, 33.12], [-0.12, 4.7, 32.98], [0.37, 7.99, 33.0], [2.58, 4.09, 32.98], [-0.86, 9.91, 32.9], [-0.8, 2.59, 32.9], [-2.34, 8.4, 32.76], [0.34, 11.81, 32.73], [-0.11, 0.5, 32.75], [-1.17, 6.5, 32.63], [2.55, 9.79, 31.44], [2.67, 6.34, 31.3], [1.29, 4.65, 31.29], [-2.73, 6.14, 31.15], [1.31, 8.07, 31.07], [-3.63, 8.1, 31.08], [0.42, 2.74, 31.07], [1.28, 11.49, 30.89], [-0.13, 9.75, 30.88], [0.0, 6.35, 30.58], [-1.13, 2.31, 29.56], [-2.29, 8.34, 29.22], [2.26, 4.25, 29.4], [0.0, 0.44, 29.48], [3.4, 6.27, 29.23], [-1.61, 6.29, 29.27], [-0.01, 12.03, 29.11], [2.24, 8.15, 29.15], [-2.17, 4.15, 29.26], [-1.18, 10.1, 29.11]], "relaxed_positions_A": [[-0.8, 8.95, 6.66], [3.62, 5.77, 6.57], [-1.05, 10.96, 7.23], [3.59, 7.37, 7.38], [-2.99, 7.72, 7.77], [0.7, 4.31, 7.87], [4.42, 7.08, 8.94], [-2.03, 10.66, 8.98], [1.34, 4.27, 9.52], [-3.66, 7.86, 9.64], [2.04, 5.9, 9.78], [0.42, 2.38, 9.81], [-0.27, 11.93, 10.56], [-1.93, 8.43, 10.64], [3.74, 6.41, 10.81], [-1.16, 10.03, 10.86], [2.24, 3.67, 11.36], [-4.38, 7.34, 11.53], [-0.44, 9.93, 12.5], [2.83, 6.28, 12.64], [1.28, 7.26, 13.15], [1.3, 3.54, 13.19], [-2.89, 8.88, 13.37], [0.38, 5.35, 13.41], [-0.27, 7.57, 14.2], [-1.95, 11.36, 14.24], [-1.19, 9.38, 14.42], [3.73, 5.66, 14.46], [2.18, 6.64, 14.97], [0.54, 2.99, 15.11], [-0.47, 12.89, 16.09], [-2.11, 9.24, 16.23], [1.28, 2.89, 16.74], [1.26, 6.5, 16.79], [2.02, 4.51, 16.96], [0.38, 0.99, 17.0], [-0.31, 10.53, 17.8], [2.96, 7.0, 17.83], [-1.23, 12.34, 18.01], [-1.21, 8.62, 18.06], [-2.76, 9.6, 18.57], [0.51, 5.95, 18.7], [-0.47, 8.53, 19.69], [2.8, 4.88, 19.83], [1.24, 5.86, 20.34], [1.26, 2.14, 20.38], [-2.93, 7.48, 20.56], [0.34, 3.95, 20.6], [-0.34, 13.5, 21.39], [-1.98, 9.97, 21.43], [-1.23, 7.98, 21.6], [-1.24, 11.59, 21.65], [2.15, 5.24, 22.16], [0.51, 1.59, 22.3], [-0.49, 11.51, 23.27], [-2.15, 7.85, 23.46], [-3.69, 8.81, 23.93], [1.23, 5.14, 23.99], [2.0, 3.11, 24.14], [0.3, 6.93, 24.28], [-0.33, 9.13, 25.03], [2.93, 5.61, 25.04], [-1.19, 10.96, 25.12], [3.68, 7.22, 25.28], [-2.82, 8.22, 25.83], [0.51, 4.46, 25.89], [4.3, 7.13, 26.93], [-2.02, 10.77, 26.94], [1.4, 4.22, 27.42], [-3.79, 7.97, 27.77], [1.65, 6.0, 27.78], [0.4, 2.85, 28.08], [-0.77, 1.62, 6.66], [-1.29, 5.77, 6.57], [-1.01, 3.64, 7.23], [-1.32, 7.37, 7.38], [1.91, 7.72, 7.77], [0.67, 11.64, 7.87], [-0.49, 7.08, 8.94], [-1.99, 3.34, 8.98], [1.3, 11.6, 9.52], [1.25, 7.86, 9.64], [-2.86, 5.9, 9.78], [0.39, 9.7, 9.81], [-0.23, 4.61, 10.56], [2.97, 8.43, 10.64], [-1.17, 6.41, 10.81], [-1.12, 2.71, 10.86], [2.2, 10.99, 11.36], [0.53, 7.34, 11.53], [-0.4, 2.61, 12.5], [-2.08, 6.28, 12.64], [-3.63, 7.26, 13.15], [1.26, 10.86, 13.19], [2.02, 8.88, 13.37], [0.34, 12.67, 13.41], [4.64, 7.57, 14.2], [-1.91, 4.04, 14.24], [-1.16, 2.05, 14.42], [-1.17, 5.66, 14.46], [-2.73, 6.64, 14.97], [0.51, 10.31, 15.11], [-0.44, 5.57, 16.09], [2.8, 9.24, 16.23], [1.24, 10.22, 16.74], [-3.65, 6.5, 16.79], [-2.89, 4.51, 16.96], [0.34, 8.31, 17.0], [-0.27, 3.21, 17.8], [-1.95, 7.0, 17.83], [-1.19, 5.02, 18.01], [3.7, 8.62, 18.06], [2.15, 9.6, 18.57], [0.47, 13.27, 18.7], [-0.44, 1.21, 19.69], [-2.11, 4.88, 19.83], [-3.66, 5.86, 20.34], [1.23, 9.46, 20.38], [1.98, 7.48, 20.56], [0.31, 11.27, 20.6], [-0.31, 6.17, 21.39], [2.93, 9.97, 21.43], [3.68, 7.98, 21.6], [-1.21, 4.26, 21.65], [-2.76, 5.24, 22.16], [0.47, 8.91, 22.3], [-0.46, 4.18, 23.27], [2.75, 7.83, 23.42], [1.21, 8.8, 23.93], [1.22, 12.44, 24.01], [1.93, 10.43, 24.14], [-4.59, 6.91, 24.22], [-0.3, 1.8, 24.99], [-1.95, 5.64, 25.04], [-1.19, 3.62, 25.11], [-1.27, 7.26, 25.36], [2.13, 8.21, 25.75], [0.43, 11.89, 25.95], [-0.59, 7.17, 27.02], [-2.09, 3.49, 26.83], [1.33, 11.57, 27.47], [1.21, 8.03, 27.49], [-3.05, 6.06, 27.74], [0.53, 9.89, 27.88], [0.0, 13.43, 49.42], [-0.03, 10.0, 49.36], [1.35, 8.42, 49.14], [0.73, 2.47, 49.16], [1.26, 4.45, 49.01], [1.31, 11.77, 49.02], [1.98, 6.4, 49.16], [-3.63, 7.77, 48.85], [-2.21, 6.16, 48.91], [2.65, 10.05, 48.93], [3.74, 6.02, 47.65], [-0.17, 4.66, 47.45], [0.35, 8.01, 47.38], [2.62, 4.16, 47.42], [-0.85, 9.93, 47.34], [-0.79, 2.58, 47.39], [-2.33, 8.41, 47.19], [0.34, 11.8, 47.12], [-0.14, 0.54, 47.21], [-1.2, 6.5, 47.08], [2.57, 9.81, 45.86], [2.7, 6.41, 45.79], [1.29, 4.68, 45.73], [-2.74, 6.12, 45.56], [1.28, 8.09, 45.48], [-3.63, 8.1, 45.51], [0.41, 2.75, 45.48], [1.28, 11.5, 45.27], [-0.13, 9.77, 45.26], [-0.01, 6.34, 45.2], [-1.14, 2.35, 43.95], [-2.21, 8.34, 43.86], [2.21, 4.37, 43.86], [0.03, 0.45, 43.81], [3.42, 6.26, 43.72], [-1.5, 6.27, 43.72], [-0.03, 12.07, 43.62], [2.19, 8.14, 43.57], [-2.19, 4.18, 43.57], [-1.18, 10.17, 43.48], [0.01, 6.15, 42.22], [-0.09, 2.74, 42.15], [-3.62, 8.33, 42.14], [0.38, 9.77, 41.97], [1.27, 11.75, 41.91], [1.3, 4.43, 41.91], [-2.72, 6.41, 41.85], [1.28, 7.85, 41.67], [2.7, 6.12, 41.66], [-2.34, 10.03, 41.59], [-1.16, 6.01, 40.34], [-0.15, 12.0, 40.24], [0.41, 0.71, 40.25], [-2.31, 4.11, 40.2], [-0.81, 2.6, 40.1], [-0.83, 9.92, 40.1], [2.57, 8.41, 40.0], [0.39, 4.49, 39.95], [-0.13, 7.84, 39.96], [3.75, 6.51, 39.86], [-2.34, 9.81, 38.61], [-2.21, 6.41, 38.54], [1.26, 11.99, 38.52], [2.19, 6.12, 38.35], [-3.62, 8.09, 38.29], [1.28, 8.09, 38.29], [0.37, 10.07, 38.23], [1.31, 4.19, 38.05], [-0.09, 2.45, 38.04], [-0.03, 13.69, 37.97], [-1.18, 9.68, 36.72], [2.7, 8.34, 36.62], [-2.7, 4.37, 36.63], [-0.0, 7.77, 36.58], [-1.49, 6.26, 36.48], [3.4, 6.27, 36.48], [0.01, 4.75, 36.38], [-2.72, 8.14, 36.33], [2.72, 4.18, 36.34], [-1.15, 2.85, 36.24], [-0.03, 13.47, 34.99], [-0.13, 10.06, 34.92], [1.29, 8.33, 34.91], [0.41, 2.45, 34.73], [1.3, 4.43, 34.67], [1.27, 11.75, 34.67], [2.19, 6.41, 34.61], [-3.63, 7.85, 34.44], [-2.21, 6.12, 34.43], [2.56, 10.03, 34.36], [3.75, 6.01, 33.11], [-0.1, 4.71, 32.99], [0.38, 8.0, 33.0], [2.6, 4.1, 32.98], [-0.85, 9.92, 32.89], [-0.79, 2.6, 32.89], [-2.33, 8.41, 32.76], [0.35, 11.81, 32.73], [-0.1, 0.51, 32.75], [-1.16, 6.51, 32.62], [2.56, 9.8, 31.44], [2.68, 6.35, 31.29], [1.3, 4.66, 31.28], [-2.72, 6.15, 31.14], [1.32, 8.08, 31.06], [-3.62, 8.11, 31.07], [0.43, 2.75, 31.07], [1.29, 11.5, 30.87], [-0.12, 9.75, 30.87], [0.0, 6.36, 30.6], [-1.12, 2.32, 29.55], [-2.29, 8.34, 29.22], [2.27, 4.26, 29.41], [0.01, 0.45, 29.48], [3.41, 6.28, 29.22], [-1.59, 6.3, 29.26], [0.0, 12.04, 29.11], [2.25, 8.16, 29.14], [-2.15, 4.16, 29.26], [-1.18, 10.1, 29.1]], "largest_force_eV_per_A": 0.046}, "run_times": ["structure search with the learned potential PET-MAD and D3 (264 atoms): 1,433 s on 16 vCPUs (AMD EPYC).", "r²SCAN+rVV10 potentials and edges of a bulk crystal in our DFT code, 2 runs (12 to 40 atoms): 5 to 42 s each on 16 vCPUs (AMD EPYC, Intel Xeon).", "HSE06 band edges of a bulk crystal in our DFT code (12 atoms): 13 s on 16 vCPUs (AMD EPYC).", "HSE06 band edges of a bulk crystal in our DFT code (40 atoms): 15 s on 60 vCPUs (AMD EPYC).", "r²SCAN+rVV10 relaxation of a slab in our DFT code, 7 runs (120 to 264 atoms): 51 to 701 s each on 16 vCPUs (AMD EPYC, Intel Xeon).", "r²SCAN+rVV10 single point of a slab in our DFT code, 3 runs (264 atoms): 375 to 677 s each on 60 vCPUs (Intel Xeon).", "r²SCAN+rVV10 single point of a slab in our DFT code, 4 runs (120 to 144 atoms): 149 to 359 s each on 16 vCPUs (Intel Xeon)."]}